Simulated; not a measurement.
{"series": "Local modes of an atom on a site of O in wurtzite ZnO", "what_changes": "the atom, with its charge", "about": "These values are gathered from the members' own records, and the series may have further members that aren't given here. A pair of members is compared in the methods that have both. The methods disagree on it if two put it in opposite orders, each by more than any stated margin, and it's otherwise too close to tell if one is within that margin. Signs are counted likewise. A percentage is null where the mean size is within the margin. Agreement between methods doesn't show that they're right.", "quantities": [{"quantity": "the harmonic wavenumber of the highest local vibrational mode of the defect's light atoms and their neighbours, in cm⁻¹", "methods_and_checks": ["Plane-wave PAW DFT in VASP, by finite displacements, in cells of 64 to 224 sites. Each method relaxes the defect itself, on one fixed lattice. A mode counts as local only outside the host's phonon bands, so a defect with none may still vibrate faster than one whose mode lies in a gap between them. Another method's value is for the mode that is highest in r²SCAN, though it may not be that method's own highest. It's r²SCAN's value times their ratio, which may be from a smaller cell or fewer k-points. A small v is a vacancy. For modes of heavier atoms, r²SCAN passed a check against 45 measured lines in semiconductors, with none in an oxide. It found no mode for one. Its harmonic values of the rest were 2.0% off on average and 9% at worst, and its changes between defects in one host were 8% off, with the right sign in 269 of the 270 that were over 3%. HSE06 was about 2% off, and PBEsol and RPBE 3 to 4% too low."], "members": [{"member": "C_O(-1)", "note": "In r²SCAN it lies 8% above the host's phonon bands. The light atom with the largest share is C (82%), which is nearest to Zn at 1.94 Å and Zn at 1.95 Å.", "r²SCAN": 633.0, "HSE06": 635.0, "PBEsol": 630.0, "RPBE": 648.0}, {"member": "C_O(0)", "note": "In r²SCAN it lies 2% above the host's phonon bands, but so near them that the longest longitudinal optical waves, which the cell lacks, may reach it. The light atom with the largest share is C (84%), which is nearest to Zn at 1.99 Å and Zn at 1.99 Å.", "r²SCAN": 598.0, "HSE06": 593.0, "PBEsol": 583.0, "RPBE": 618.0}, {"member": "N_O(-1)", "note": "In r²SCAN it lies 11% above the host's phonon bands. The light atom with the largest share is N (84%), which is nearest to Zn at 1.91 Å and Zn at 1.91 Å.", "r²SCAN": 646.0, "HSE06": 658.0, "PBEsol": 629.0, "RPBE": 642.0}, {"member": "N_O(0)", "note": "In r²SCAN no such mode was found."}, {"member": "F_O(+1)", "note": "In r²SCAN no such mode was found."}, {"member": "P_O(-1)", "note": "In r²SCAN no such mode was found."}, {"member": "P_O(0)", "note": "In r²SCAN it lies in the gap between the host's phonon bands, from 269 to 379 cm⁻¹. The light atom with the largest share is P (66%), which is nearest to Zn at 2.25 Å and Zn at 2.25 Å. It's sensitive to the cell's size.", "r²SCAN": 346.0, "PBEsol": 345.0, "RPBE": 355.0}, {"member": "S_O(0)", "note": "In r²SCAN it lies in the gap between the host's phonon bands, from 269 to 379 cm⁻¹. The light atom with the largest share is S (69%), which is nearest to Zn at 2.24 Å and Zn at 2.24 Å.", "r²SCAN": 360.0, "HSE06": 367.0, "PBEsol": 355.0, "RPBE": 365.0}], "agreement": {"margin": 10.0, "all methods": {"on_each_member's_sign": {"agree": 5, "disagree": 0}, "on_each_pair's_order": {"agree": 8, "disagree": 0, "too_close_to_tell": 2}}, "PBEsol against r²SCAN": {"on_each_member's_sign": {"agree": 5, "disagree": 0}, "on_each_pair's_order": {"agree": 8, "disagree": 0, "too_close_to_tell": 2}, "mean_difference": -8.2, "mean_absolute_difference_as_percent_of_the_mean_size": 1.6, "mean_absolute_difference_in_changes_between_members_as_percent_of_their_mean_size": 5.0}, "RPBE against r²SCAN": {"on_each_member's_sign": {"agree": 5, "disagree": 0}, "on_each_pair's_order": {"agree": 8, "disagree": 0, "too_close_to_tell": 2}, "mean_difference": 9.0, "mean_absolute_difference_as_percent_of_the_mean_size": 2.1, "mean_absolute_difference_in_changes_between_members_as_percent_of_their_mean_size": 6.6}, "HSE06 against r²SCAN": {"on_each_member's_sign": {"agree": 4, "disagree": 0}, "on_each_pair's_order": {"agree": 6, "disagree": 0}, "mean_difference": 4.0, "mean_absolute_difference_as_percent_of_the_mean_size": 1.2, "mean_absolute_difference_in_changes_between_members_as_percent_of_their_mean_size": 6.3}}}]}